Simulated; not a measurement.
{"formula": "HfZnGa", "space_group": "Imma", "property": "Bader charges", "method": {"name": "r²SCAN, with Bader's analysis of the density", "program": "our DFT code", "known_error": "In our tests on over 100 crystals, our DFT code's and VASP's mean charges of an element differed by 0.01 e in the median, and by about 0.3 e at most, in perchlorates, where our DFT code's match a calculation with all the electrons."}, "notes": ["A Bader charge is not an oxidation state: in a salt it's usually smaller, and in an alloy it also counts how the atoms share the space.", "Our own script averages the atoms' charges, and gives any maximum of the density on a bond between two like atoms of a non-metal or metalloid to those atoms.", "Electrons between the atoms, as in an electride, count as an atom's unless the density has a maximum there.", "The values leave out spin–orbit coupling."], "caution": "The crystal's structure or ground state is in some doubt; see the notes after the results.", "structure": {"cell": {"a": 5.102, "b": 5.239, "c": 7.303}, "sites": [["Hf", "4e", 0, 0.25, 0.6252], ["Zn", "4c", 0.25, 0.25, 0.25], ["Ga", "4a", 0, 0, 0]], "relaxed_in": "r²SCAN", "starting_structure": "a guess, made by putting other elements into another crystal's structure, and relaxing or resizing it with learned potentials"}, "values": {"mean_charges_e": {"Hf": 1.09, "Zn": -0.45, "Ga": -0.64}, "mean_basin_volumes_Å3": {"Hf": 16.6, "Zn": 15.1, "Ga": 17.1}}, "ground_state": {"method": "r²SCAN", "program": "our DFT code", "energy_above_hull_meV_per_atom": 50, "magnetic_order": "antiferromagnetic", "kind_of_order_is_decided_in_this_method": false}, "notes_on_the_results": {"notes": ["The remaining notes are on the crystal's structure and ground state.", "The magnetic order is undecided, since the lowest states are too close to rank with confidence. Only some starts reach its moments, and DFT often gives such a metal moments that the real one lacks, so this one's may not be real."]}, "run_times": {"this_property": ["Our DFT code, r²SCAN single point with Bader charges, 2 runs (12 atoms, 500 k-points, spin-polarised): 1.7 min each on 16 vCPUs (Intel Xeon)."]}}